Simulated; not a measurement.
{"material": "P4/mmm MnIr(101) on P2₁2₁2₁ BaGeO₃(001)", "family": "metals on semiconductors and insulators", "design": {"substrate": "BaGeO3", "film": "MnIr", "fit": 1}, "method": "One abrupt interface between two stoichiometric slabs in vacuum, at 0 K, with the film strained to the substrate. Indices are on the axes of each space group's standard setting. Each crystal was relaxed beforehand in r²SCAN+rVV10 in VASP. The learned potential PET-MAD ranked its faces and endings, and with D3 chose the arrangement, and but for magnetic metals and some other magnets set the film's thinning and inner displacements and each slab's far face, which DFT holds as they are. r²SCAN+rVV10 in our DFT code (PAW, 480 eV, dipole correction) relaxed up to 6 Å on each side of the interface, and the same atoms of each slab alone, for up to three pairs of endings. The values are those of the pair with the highest work of separation less the cost of its two cuts, which is the potential's less what the bare slabs gain in DFT. Band edges are those of the unstrained bulk crystals in HSE06, plus any spin–orbit shift from r²SCAN in VASP, lined up by the atoms' potentials in each slab's middle, and followed to the interface along any field there.", "check_against_measurements": {"summary": "The barriers were compared with published measurements on 249 pairs, whatever face was measured and with a pair's two barriers related by its measured gap, and were 0.45 eV off for electrons and 0.53 for holes (root mean square), with the largest misses on wide gaps. Their differences between two substrates under one metal beat predicting none, though for electrons only narrowly without the gaps of over 5 eV, but those between two metals on one substrate didn't: they were 0.44 eV off against 0.38, though 70% of those measured at 0.2 eV or more had the right sign. The works were compared with those of 62 pairs, mostly from liquid drops on ceramics or glass and then raised by 28% (the median by which the solid metals' calculated surface energies exceed their liquids' measured surface tensions), and were 0.76 J/m² too high on average, most of all on nitrides, SiC and diamond, and their differences were worse than predicting none (1.04 against 0.54 J/m²). The dipole is unchecked. Where two metals' barriers were calculated to differ by 0.65 eV or more, the measured difference was typically a third of that, so a ranking of metals is the calculation's, and may not hold in real contacts. The 25 electron barriers that were calculated at 0.6 eV or less, with 1.5 eV or more for holes, were 0.5 eV too low on average. About a fifth of the library was added after this comparison: most of its magnets, ordered alloys and semimetals, every crystal of over 24 atoms, and those with Pr, Nd or a noble gas. Eleven electron barriers with those metals, seven of them Cr's, were then 0.77 eV off, or 0.43 without Cr on BN, which was 2.2 eV too low. Three more were stopped unfinished.", "properties": {"electron barrier": {"bar": "missed, with an error in a change of substrate of 0.63 eV, against a bar of 0.40 and 1.31 for predicting no change", "least_change_taken_as_resolved": "0.65 eV"}, "hole barrier": {"bar": "missed, with an error in a change of substrate of 0.80 eV, against a bar of 0.40 and 1.71 for predicting no change", "least_change_taken_as_resolved": "0.8 eV"}}, "failed": {"a barrier's change between two metals on one substrate": "an error of 0.44 eV, against a bar of 0.40 and 0.38 for predicting no change", "work of separation": "an error in a change of 1.04 J/m², against a bar of 0.45 and 0.54 for predicting no change"}}, "known_limit": "Against measurements of liquid metals on crystals with a gap, this method's works of separation did worse than predicting no change. They are those of ideal, clean faces, and can be many times the measured ones, above all on diamond, SiC and nitrides.", "warnings": ["r²SCAN often makes a magnetic metal's moments too large, as it may MnIr's.", "Nothing tests how far the two crystals would react in time, or whether this interface could be grown. Other faces, endings or oxygen contents can give very different values."], "caution": "Some of these results are doubtful; see the notes after them.", "substrate": {"formula": "BaGeO3", "space_group": "P2_12_12_1", "lattice_lengths_A": [4.594, 5.7, 12.793], "face": "(001)", "cells_in_the_ending": 1, "outer_planes_before_relaxing": "O, Ba at 0.5 Å, GeO at 1.2 Å, O at 1.6 Å", "on_the_relaxed_bare_face": "each element's outermost atom lies at a depth of 0.0 Å for O, 0.4 Å for Ba and 1.1 Å for Ge", "hse06_gap_eV": 5.51, "r2scan_rvv10_gap_without_spin_orbit_coupling_eV": 4.32, "spin_orbit_coupling_included": true, "bare_ionisation_energy_eV": 6.62, "bare_electron_affinity_eV": 1.11}, "film": {"formula": "MnIr", "space_group": "P4/mmm", "lattice_lengths_A": [2.728, 2.728, 3.598], "face": "(101)", "cells_in_the_ending": 1, "outer_planes_before_relaxing": "Mn₂Ir₂, Mn₂Ir₂ at 2.2 Å", "on_the_relaxed_bare_face": "each element's outermost atom lies at a depth of 0.0 Å for Mn and 0.1 Å for Ir", "note": "The lattice lengths are the unstrained crystal's, and the bare levels the strained film's.", "bare_work_function_eV": 4.87}, "fit": "2 cells of MnIr(101) on 2 of BaGeO₃(001), with [010] along [010], in 52.4 Å² and 108 atoms; the film is strained by +4.5% and +1.7% in the plane and −3.4% along its normal", "values": {"electron_barrier_eV": 0.34, "hole_barrier_eV": 5.16, "work_of_separation_J_per_m2": 1.13, "shortest_distance_across_A": 2.13, "interface_dipole_eV": 3.41}, "standard_errors": {"electron_barrier_eV": 0.2, "hole_barrier_eV": 0.2, "interface_dipole_eV": 0.2}, "definitions": {"electron_barrier_eV": "The substrate's conduction edge less the Fermi level.", "hole_barrier_eV": "The Fermi level less the substrate's valence edge.", "work_of_separation_J_per_m2": "The energy to part the interface into two relaxed slabs, with the film still strained.", "shortest_distance_across_A": "The shortest distance between an atom of the substrate and one of the film.", "interface_dipole_eV": "How far joining raises the film's levels against the substrate's, from where a common vacuum level puts them.", "standard_errors": "Rough allowances for tied endings, a field in a slab, charge in r²SCAN's bands or a semimetal's gap on the k-mesh. They aren't statistical, and leave out the method's own error."}, "search": ["the learned potential PET-MAD, with D3's dispersion, relaxed 32 placings, and has a work of separation of 1.41 J/m² for this one", "BaGeO₃ ends, before relaxing and in one cell of its face, in O, Ba at 0.5 Å, GeO at 1.2 Å, O at 1.6 Å", "MnIr ends, before relaxing and in one cell of its face, in Mn₂Ir₂, Mn₂Ir₂ at 2.2 Å", "MnIr's (101) is (111) on the fcc-like axes that are often used for it", "the potential has no spin, and was given V in place of Mn", "in the search, magnetic MnIr kept its bulk's structure throughout"], "other_endings": [], "bonding": "shortest distance across 2.13 Å (Mn–O, the film's atom first); contacts within 1.17 times their covalent radii and 0.7 Å of both atoms' shortest: Mn–O 7.6 per nm² at 2.13–2.16 Å, Ir–Ba 3.8 per nm² at 2.86 Å", "magnetism": ["bulk MnIr is antiferromagnetic, with 3.4 µB on Mn, which came lowest from 6 collinear starts in VASP's r²SCAN before it was relaxed, by 252 meV for each magnetic atom; longer and non-collinear orders weren't tried, and the real crystal's may differ", "in our DFT code's spheres, which differ from VASP's, its magnetic atoms nearest the interface have 3.5 to 3.6 µB on Mn, against 4.0 µB on Mn at the bare face; inside the slab they have 3.5 µB on Mn", "MnIr's cells are counted as magnetic ones, and its slab's moments needn't cancel", "with spins started as in the bulk, the joined cell has 0.0 µB, and its parts 0.0"], "moments_of_the_structures_atoms_bohr_magnetons": [0.0, -0.0, 0.0, -0.0, 0.0, 0.0, -0.0, 0.0, 0.0, 0.0, 0.0, 0.0, 0.0, 0.0, -0.0, -0.0, -0.0, 0.0, 0.0, 0.0, -0.0, 0.0, 0.0, -0.0, -0.0, -0.0, -0.0, 0.01, -0.0, -0.01, 0.0, -0.0, 0.0, -0.0, 0.0, 0.0, -0.0, 0.0, 0.0, -0.0, -0.0, -0.0, 0.0, -0.0, 0.0, 0.0, 0.0, -0.0, -0.0, -0.0, 0.0, -0.0, -0.0, 0.0, 0.0, 0.0, 0.0, -0.01, 0.0, 0.01, 3.88, -0.0, -3.88, 0.0, 3.49, 0.0, -3.49, 0.0, 3.46, -0.0, -3.46, 0.0, 3.57, 0.0, -3.57, 0.0, 3.42, 0.0, -3.42, 0.0, 3.53, -0.0, -3.53, 0.0, 3.88, -0.0, -3.88, 0.0, 3.49, -0.0, -3.49, -0.0, 3.46, -0.0, -3.46, 0.0, 3.57, -0.0, -3.57, -0.0, 3.42, -0.0, -3.42, -0.0, 3.58, 0.0, -3.58, -0.0], "structure": {"cell_A": [[0.0, 5.7, 0.0], [-9.187, 0.0, 0.0], [0.0, 0.0, 43.2]], "symbols": "O Ba O Ge O O Ge O Ba O O Ba O Ge O O Ge O Ba O O Ba O Ge O O Ge O Ba O O Ba O Ge O O Ge O Ba O O Ba O Ge O O Ge O Ba O O Ba O Ge O O Ge O Ba O Mn Ir Mn Ir Mn Ir Mn Ir Mn Ir Mn Ir Mn Ir Mn Ir Mn Ir Mn Ir Mn Ir Mn Ir Mn Ir Mn Ir Mn Ir Mn Ir Mn Ir Mn Ir Mn Ir Mn Ir Mn Ir Mn Ir Mn Ir Mn Ir", "substrate_atoms": 60, "positions_from_the_learned_potential_A": [[-3.52, 5.24, 6.77], [-1.29, 1.01, 7.17], [-3.52, 2.3, 7.7], [-3.81, 3.98, 7.88], [-1.01, 4.01, 8.22], [-3.31, 4.43, 9.58], [-1.53, 4.56, 9.85], [-1.24, 0.57, 9.93], [-3.6, 1.8, 10.65], [-1.19, 3.5, 11.15], [-3.42, 0.64, 13.03], [-1.04, 4.67, 13.5], [-3.4, 3.45, 14.16], [-3.11, 1.75, 14.31], [-1.32, 1.65, 14.62], [-3.62, 1.2, 15.95], [-0.81, 1.1, 16.27], [-1.1, 5.1, 16.41], [-3.34, 3.88, 17.07], [-1.13, 2.21, 17.55], [-3.45, 5.04, 19.57], [-1.27, 0.95, 19.74], [-3.53, 2.24, 20.54], [-3.77, 3.93, 20.85], [-0.91, 4.22, 21.28], [-3.2, 4.32, 22.52], [-1.45, 4.22, 23.03], [-1.12, 5.7, 23.84], [-3.5, 1.35, 23.22], [-1.13, 2.73, 23.83], [-8.11, 5.24, 6.77], [-5.88, 1.01, 7.17], [-8.11, 2.3, 7.7], [-8.4, 3.98, 7.88], [-5.61, 4.01, 8.22], [-7.91, 4.43, 9.58], [-6.13, 4.56, 9.85], [-5.83, 0.57, 9.93], [-8.19, 1.8, 10.65], [-5.78, 3.5, 11.15], [-8.02, 0.64, 13.03], [-5.63, 4.67, 13.5], [-7.99, 3.45, 14.16], [-7.7, 1.75, 14.31], [-5.92, 1.65, 14.62], [-8.21, 1.2, 15.95], [-5.4, 1.1, 16.27], [-5.69, 5.1, 16.41], [-7.93, 3.88, 17.07], [-5.72, 2.21, 17.55], [-8.05, 5.04, 19.57], [-5.86, 0.95, 19.74], [-8.12, 2.24, 20.54], [-8.36, 3.93, 20.85], [-5.5, 4.22, 21.28], [-7.79, 4.32, 22.52], [-6.05, 4.22, 23.03], [-5.72, 5.7, 23.84], [-8.1, 1.35, 23.22], [-5.73, 2.73, 23.83], [-0.38, 2.8, 36.43], [-2.68, 1.37, 36.43], [-4.98, 2.8, 36.43], [-2.68, 4.22, 36.43], [-3.3, 2.8, 34.33], [-1.0, 4.22, 34.33], [-7.89, 2.8, 34.33], [-1.0, 1.37, 34.33], [-6.22, 2.8, 32.23], [-8.51, 1.37, 32.23], [-1.62, 2.8, 32.23], [-8.51, 4.22, 32.23], [-9.13, 2.8, 30.13], [-2.24, 1.37, 30.13], [-4.54, 2.8, 30.13], [-2.24, 4.22, 30.13], [-2.86, 2.8, 28.03], [-0.56, 4.22, 28.03], [-7.46, 2.8, 28.03], [-0.56, 1.37, 28.03], [-5.78, 2.8, 25.93], [-3.48, 4.22, 25.93], [-1.18, 2.8, 25.93], [-8.07, 4.22, 25.93], [-4.98, 5.65, 36.43], [-7.27, 4.22, 36.43], [-0.38, 5.65, 36.43], [-7.27, 1.37, 36.43], [-7.89, 5.65, 34.33], [-5.6, 1.37, 34.33], [-3.3, 5.65, 34.33], [-5.6, 4.22, 34.33], [-1.62, 5.65, 32.23], [-3.92, 4.22, 32.23], [-6.22, 5.65, 32.23], [-3.92, 1.37, 32.23], [-4.54, 5.65, 30.13], [-6.84, 4.22, 30.13], [-9.13, 5.65, 30.13], [-6.84, 1.37, 30.13], [-7.46, 5.65, 28.03], [-5.16, 1.37, 28.03], [-2.86, 5.65, 28.03], [-5.16, 4.22, 28.03], [-1.18, 5.65, 25.93], [-8.07, 1.37, 25.93], [-5.78, 5.65, 25.93], [-3.48, 1.37, 25.93]], "relaxed_positions_A": [[-3.52, 5.24, 6.77], [-1.29, 1.01, 7.17], [-3.52, 2.3, 7.7], [-3.81, 3.98, 7.88], [-1.01, 4.01, 8.22], [-3.31, 4.43, 9.58], [-1.53, 4.56, 9.85], [-1.24, 0.57, 9.93], [-3.6, 1.8, 10.65], [-1.19, 3.5, 11.15], [-3.42, 0.64, 13.03], [-1.04, 4.67, 13.5], [-3.4, 3.45, 14.16], [-3.11, 1.75, 14.31], [-1.32, 1.65, 14.62], [-3.62, 1.2, 15.95], [-0.81, 1.1, 16.27], [-1.1, 5.1, 16.41], [-3.34, 3.88, 17.07], [-1.13, 2.21, 17.55], [-3.44, 5.11, 19.41], [-1.25, 1.04, 19.84], [-3.49, 2.31, 20.41], [-3.75, 3.99, 20.7], [-0.91, 4.22, 21.07], [-3.19, 4.46, 22.33], [-1.45, 4.32, 22.8], [-1.11, 5.81, 23.57], [-3.47, 1.47, 23.32], [-1.14, 2.85, 23.62], [-8.11, 5.24, 6.77], [-5.88, 1.01, 7.17], [-8.11, 2.3, 7.7], [-8.4, 3.98, 7.88], [-5.61, 4.01, 8.22], [-7.91, 4.43, 9.58], [-6.13, 4.56, 9.85], [-5.83, 0.57, 9.93], [-8.19, 1.8, 10.65], [-5.78, 3.5, 11.15], [-8.02, 0.64, 13.03], [-5.63, 4.67, 13.5], [-7.99, 3.45, 14.16], [-7.7, 1.75, 14.31], [-5.92, 1.65, 14.62], [-8.21, 1.2, 15.95], [-5.4, 1.1, 16.27], [-5.69, 5.1, 16.41], [-7.93, 3.88, 17.07], [-5.72, 2.21, 17.55], [-8.03, 5.11, 19.41], [-5.84, 1.04, 19.84], [-8.08, 2.31, 20.41], [-8.34, 3.99, 20.7], [-5.5, 4.22, 21.07], [-7.78, 4.46, 22.33], [-6.04, 4.32, 22.8], [-5.71, 5.81, 23.57], [-8.06, 1.47, 23.32], [-5.74, 2.85, 23.62], [-0.68, 2.9, 36.6], [-2.98, 1.47, 36.6], [-5.27, 2.9, 36.6], [-2.98, 4.32, 36.6], [-3.6, 2.9, 34.5], [-1.3, 4.32, 34.5], [-8.19, 2.9, 34.5], [-1.3, 1.47, 34.5], [-6.51, 2.9, 32.4], [-8.81, 1.47, 32.4], [-1.92, 2.9, 32.4], [-8.81, 4.32, 32.4], [-9.4, 2.9, 30.21], [-2.49, 1.47, 30.28], [-4.81, 2.9, 30.21], [-2.48, 4.32, 30.29], [-3.08, 2.93, 28.19], [-0.82, 4.33, 28.03], [-7.68, 2.93, 28.19], [-0.85, 1.48, 28.02], [-5.71, 2.92, 25.74], [-3.43, 4.33, 26.11], [-1.12, 2.92, 25.74], [-8.02, 4.33, 26.11], [-5.27, 5.75, 36.6], [-7.57, 4.32, 36.6], [-0.68, 5.75, 36.6], [-7.57, 1.47, 36.6], [-8.19, 5.75, 34.5], [-5.89, 1.47, 34.5], [-3.6, 5.75, 34.5], [-5.89, 4.32, 34.5], [-1.92, 5.75, 32.4], [-4.22, 4.32, 32.4], [-6.51, 5.75, 32.4], [-4.22, 1.47, 32.4], [-4.81, 5.75, 30.21], [-7.07, 4.32, 30.29], [-9.4, 5.75, 30.21], [-7.09, 1.47, 30.28], [-7.68, 5.72, 28.19], [-5.45, 1.48, 28.02], [-3.08, 5.72, 28.19], [-5.42, 4.33, 28.03], [-1.11, 5.74, 25.73], [-8.01, 1.48, 26.18], [-5.71, 5.74, 25.73], [-3.42, 1.48, 26.18]], "largest_force_eV_per_A": 0.049}, "notes_on_the_results": {"warnings": ["The Fermi level has reached r²SCAN's own conduction band, whose carriers hold it back, so the barriers are less sure. The edges are read just behind the relaxed atoms."]}, "run_times": ["structure search with the learned potential PET-MAD and D3 (108 atoms): 223 s on 16 vCPUs (AMD EPYC).", "r²SCAN+rVV10 potentials and edges of a bulk crystal in our DFT code (20 atoms): 19 s on 16 vCPUs (AMD EPYC).", "HSE06 band edges of a bulk crystal in our DFT code (20 atoms): 12 s on 60 vCPUs (AMD EPYC).", "r²SCAN+rVV10 relaxation of a slab in our DFT code, 3 runs (48 to 108 atoms): 40 to 1,235 s each on 16 vCPUs (AMD EPYC).", "r²SCAN+rVV10 single point of a slab in our DFT code (108 atoms): 205 s on 60 vCPUs (AMD EPYC).", "r²SCAN+rVV10 single point of a slab in our DFT code, 2 runs (48 to 60 atoms): 52 to 53 s each on 16 vCPUs (AMD EPYC)."]}